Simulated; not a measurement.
{"formula": "CrRe2Se4", "space_group": "P1", "property": "orbital make-up of the electronic states", "method": {"name": "r²SCAN, with Löwdin's projections of the states", "program": "our DFT code", "known_error": "In our tests on 61 crystals, our DFT code and VASP agreed within 0.05 eV on a centre and 1 point on a share nine times in ten, but another choice of orbitals often changes a share by 10 to 60% of itself, and typically moves a centre by 0.1 eV, or by 0.3 for an early metal's d and 0.7 for a metal's p."}, "notes": ["Our DFT code projects the states on free atoms' orbitals, made orthogonal by Löwdin's method, and our own script averages over energy, so counts and shares are approximate.", "A shell's centre is the mean energy of the middle 80% of its filled states, over all its element's atoms, and its marks are the means around their 10% and 90% points. Its count includes its share of the bonds, so a formally empty shell has one too.", "Energies are from the valence-band top, and states are counted down to −12 eV, or −17 for Cr 3d and Se 4p. A shell may have gaps between its marks, so its centre is a mean and needn't be a level. Weight in a distant band can pull a mark far out, and the centre too.", "The shares of the highest filled and the lowest empty state are means over any states that are degenerate with them. Those within 0.3 eV can differ, since a flatter band nearby can outweigh that state.", "The rest of the states lies in shells that aren't named, such as most elements' outer s, or in no orbital, as between the atoms. Most metals' empty p shells aren't projected on, so their neighbours' counts and shares take in part of that weight.", "These states are calculated without spin–orbit coupling, which would split Re 5d and Se 4p.", "The remaining notes are on the crystal's structure and ground state.", "With spin–orbit coupling a gap in r²SCAN is usually too narrow, so it needn't be nearer the real one than the gap without.", "r²SCAN can choose the wrong magnetic order, or give one to a crystal that really has none."], "caution": "The crystal's structure or ground state is in some doubt; see the notes after the results.", "values": {"filled_shells": {"Cr 3d": {"electrons_per_atom": 5.1, "centre_eV": -2.17, "lower_mark_eV": -5.5, "upper_mark_eV": -0.6}, "Re 5d": {"electrons_per_atom": 5.7, "centre_eV": -3.26, "lower_mark_eV": -5.9, "upper_mark_eV": -0.9}, "Se 4p": {"electrons_per_atom": 4.4, "centre_eV": -3.57, "lower_mark_eV": -6.1, "upper_mark_eV": -1.2}}, "shares_within_0.3_eV_of_the_valence_band_top_percent": {"Re 5d": 41, "Cr 3d": 29, "Se 4p": 26, "the rest": 4}, "shares_within_0.3_eV_of_the_conduction_band_bottom_percent": {"Cr 3d": 44, "Re 5d": 33, "Se 4p": 17, "the rest": 6}, "shares_of_the_highest_filled_state_percent": {"Re 5d": 39, "Se 4p": 32, "Cr 3d": 25, "the rest": 3}, "shares_of_the_lowest_empty_state_percent": {"Cr 3d": 47, "Re 5d": 27, "Se 4p": 20, "the rest": 6}}, "structure": {"cell": {"a": 6.615, "b": 6.649, "c": 6.66, "alpha": 93.8, "beta": 93.64, "gamma": 93.69}, "sites": [["Cr", "1a", 0, 0, 0], ["Cr", "1a", 0.138, 0.1752, 0.6868], ["Re", "1a", 0.0414, 0.3475, 0.2095], ["Re", "1a", 0.1786, 0.521, 0.9008], ["Re", "1a", 0.3496, 0.211, 0.036], ["Re", "1a", 0.8307, 0.305, 0.8611], ["Se", "1a", 0.2059, 0.0336, 0.3233], ["Se", "1a", 0.3082, 0.8878, 0.8202], ["Se", "1a", 0.3785, 0.5486, 0.2361], ["Se", "1a", 0.4644, 0.3779, 0.7178], ["Se", "1a", 0.7132, 0.1296, 0.175], ["Se", "1a", 0.8147, 0.9742, 0.6698], ["Se", "1a", 0.8624, 0.6394, 0.0724], ["Se", "1a", 0.9634, 0.4875, 0.5726]], "relaxed_in": "r²SCAN", "starting_structure": "a guess, made by putting other elements into another crystal's structure, and relaxing or resizing it with learned potentials"}, "ground_state": {"method": "r²SCAN", "program": "our DFT code", "energy_above_hull_meV_per_atom": 66, "magnetic_order": "ferrimagnetic"}, "notes_on_the_results": {"notes": ["The remaining notes are on the crystal's structure and ground state.", "Its opposed Cr moments are equal, as in an antiferromagnet, and it counts as ferrimagnetic only because no symmetry relates their sites.", "Without a U, the gap in r²SCAN of a compound with moments on an open d shell can be several times too narrow."]}, "run_times": {"this_property": ["Our DFT code, r²SCAN single point with density of states (14 atoms, 5×5×5 k-mesh, 9×9×9 k-mesh for the density of states, spin-polarised): 3.9 min on 16 vCPUs (AMD EPYC)."]}}